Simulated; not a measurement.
{"material": "Pm-3m SrTiO₃(110) on R-3m SrCN₂(01-12)", "family": "junctions of semiconductors and insulators", "design": {"substrate": "SrCN2", "film": "SrTiO3", "fit": 1}, "method": "One abrupt interface between two stoichiometric slabs in vacuum, at 0 K, with the film strained to the substrate. Indices are on the axes of each space group's standard setting. Each crystal was relaxed beforehand in r²SCAN+rVV10 in VASP. The learned potential PET-MAD ranked its faces and endings, and with D3 chose the arrangement, and but for magnetic metals and some other magnets set the film's thinning and inner displacements and each slab's far face, which DFT holds as they are. r²SCAN+rVV10 in our DFT code (PAW, 480 eV, dipole correction) relaxed up to 6 Å on each side of the interface, and the same atoms of each slab alone, for up to three pairs of endings. The values are those of the pair with the highest work of separation less the cost of its two cuts, which is the potential's less what the bare slabs gain in DFT. Band edges are those of the unstrained bulk crystals in HSE06, plus any spin–orbit shift from r²SCAN in VASP, lined up by the atoms' potentials in each slab's middle, and followed to the interface along any field there.", "check_against_measurements": {"summary": "The valence offsets were compared with published measurements on 103 pairs, whatever face was measured, and the conduction offsets on 40, many of them derived from measured gaps. They were 0.91 and 0.93 eV off (root mean square). Half of the valence offsets were within 0.38 eV, but 19 missed by over 1 eV, and the worst by 3.9 eV. Sorted afterwards, those with a face that is said to be made neutral by a partly filled plane, or with a warning of a field, did no better than predicting no change, and those with a gap of over 6 eV were about 1.2 eV off. The work and the dipole are unchecked. About a fifth of the library was added after this comparison: most of its magnets, ordered alloys and semimetals, every crystal of over 24 atoms, and those with Pr, Nd or a noble gas.", "properties": {"valence offset": {"bar": "missed, with a mean error in a change of 0.92 eV, against a bar of 0.35 and 1.76 for predicting no change", "least_change_taken_as_resolved": "0.95 eV"}, "conduction offset": {"bar": "missed, with a mean error in a change of 0.70 eV, against a bar of 0.35 and 1.42 for predicting no change", "least_change_taken_as_resolved": "0.95 eV"}}}, "known_limit": "Our DFT code often warns that a k-mesh, which is shifted off Γ, lacks the crystal's symmetry. For 107 bulk crystals with that warning, the HSE06 gaps were within 0.1 eV of VASP's. Its effect on the slabs is untested.", "warnings": ["Nothing tests how far the two crystals would react in time, or whether this interface could be grown. Other faces, endings or oxygen contents can give very different values."], "caution": "Some of these results are doubtful; see the notes after them.", "substrate": {"formula": "SrCN2", "space_group": "R-3m", "lattice_lengths_A": [3.952, 3.952, 15.122], "face": "(01-12)", "cells_in_the_ending": 1, "outer_planes_before_relaxing": "N, SrC at 0.5 Å, N at 1.0 Å", "on_the_relaxed_bare_face": "each element's outermost atom lies at a depth of 0.0 Å for N, 0.4 Å for C and 0.4 Å for Sr", "hse06_gap_eV": 4.41, "r2scan_rvv10_gap_without_spin_orbit_coupling_eV": 3.46, "spin_orbit_coupling_included": true, "bare_ionisation_energy_eV": 5.08, "bare_electron_affinity_eV": 0.68}, "film": {"formula": "SrTiO3", "space_group": "Pm-3m", "lattice_lengths_A": [3.902, 3.902, 3.902], "face": "(110)", "cells_in_the_ending": 1, "outer_planes_before_relaxing": "O, SrTiO at 1.4 Å, O₂ at 2.8 Å (the cut goes through a plane of O₂, and leaves it partly filled, with O)", "on_the_relaxed_bare_face": "each element's outermost atom lies at a depth of 0.0 Å for O, 1.0 Å for Sr and 1.1 Å for Ti", "note": "The lattice lengths are the unstrained crystal's, and the bare levels the strained film's.", "hse06_gap_eV": 3.34, "r2scan_rvv10_gap_without_spin_orbit_coupling_eV": 2.27, "spin_orbit_coupling_included": true, "bare_ionisation_energy_eV": 7.09, "bare_electron_affinity_eV": 3.75}, "fit": "1 cell of SrTiO₃(110) on 1 of SrCN₂(01-12), with [001] along [2-1-10], in 21.9 Å² and 59 atoms; the film is strained by +1.3% and +0.3% in the plane and −0.3% along its normal", "values": {"valence_offset_eV": -0.53, "conduction_offset_eV": -1.6, "work_of_separation_J_per_m2": 1.31, "shortest_distance_across_A": 2.21, "interface_dipole_eV": 1.48, "alignment": "staggered (type II), with the lower conduction edge in SrTiO₃ and the higher valence edge in SrCN₂"}, "standard_errors": {}, "definitions": {"valence_offset_eV": "The film's valence edge less the substrate's.", "conduction_offset_eV": "The film's conduction edge less the substrate's.", "work_of_separation_J_per_m2": "The energy to part the interface into two relaxed slabs, with the film still strained.", "shortest_distance_across_A": "The shortest distance between an atom of the substrate and one of the film.", "interface_dipole_eV": "How far joining raises the film's levels against the substrate's, from where a common vacuum level puts them."}, "search": ["the learned potential PET-MAD, with D3's dispersion, relaxed 32 placings, and has a work of separation of 1.38 J/m² for this one", "SrCN₂ ends, before relaxing and in one cell of its face, in N, SrC at 0.5 Å, N at 1.0 Å", "SrTiO₃ ends, before relaxing and in one cell of its face, in O, SrTiO at 1.4 Å, O₂ at 2.8 Å (the cut goes through a plane of O₂, and leaves it partly filled, with O)"], "other_endings": [], "bonding": "shortest distance across 2.21 Å (Ti–N, the film's atom first); contacts within 1.17 times their covalent radii and 0.7 Å of both atoms' shortest: Ti–N 4.6 per nm² at 2.21 Å, O–Sr 13.7 per nm² at 2.51–2.69 Å, Sr–N 4.6 per nm² at 2.85 Å, Sr–C 4.6 per nm² at 2.99 Å", "structure": {"cell_A": [[3.952, 0.0, 0.0], [0.0, 5.533, 0.0], [0.0, 0.0, 50.4]], "symbols": "N Sr C N N Sr C N N Sr C N N Sr C N N Sr C N N Sr C N O Sr Ti O O O Sr Ti O O O Sr Ti O O O Sr Ti O O O Sr Ti O O O Sr Ti O O O Sr Ti O O", "substrate_atoms": 24, "positions_from_the_learned_potential_A": [[0.0, 2.3, 7.19], [1.98, 3.84, 7.59], [0.0, 1.14, 7.54], [0.0, 5.49, 7.93], [1.98, 3.76, 10.15], [0.0, 5.4, 10.59], [1.98, 2.62, 10.63], [1.98, 1.5, 11.11], [3.95, 5.19, 13.22], [1.98, 1.3, 13.73], [0.0, 4.07, 13.73], [0.0, 2.94, 14.24], [1.98, 1.07, 16.34], [0.0, 2.71, 16.85], [1.98, 5.48, 16.85], [1.98, 4.35, 17.36], [3.94, 2.5, 19.47], [1.98, 4.17, 19.96], [3.94, 1.43, 20.07], [3.94, 0.35, 20.67], [1.86, 3.56, 22.42], [1.15, 0.58, 23.03], [2.59, 2.98, 23.19], [3.25, 2.32, 24.01], [3.16, 4.89, 43.21], [1.19, 3.72, 42.14], [3.17, 0.75, 42.17], [1.19, 1.16, 42.26], [3.16, 2.61, 40.92], [3.17, 5.36, 40.62], [1.19, 0.99, 39.38], [3.17, 3.72, 39.42], [1.19, 3.79, 39.41], [3.16, 5.16, 38.04], [3.16, 2.4, 38.04], [1.19, 3.78, 36.66], [3.16, 1.01, 36.66], [1.19, 1.01, 36.66], [3.16, 2.4, 35.29], [3.16, 5.16, 35.29], [1.19, 1.01, 33.91], [3.16, 3.78, 33.91], [1.19, 3.78, 33.91], [3.16, 5.16, 32.54], [3.16, 2.4, 32.54], [1.19, 3.78, 31.16], [3.16, 1.01, 31.16], [1.19, 1.01, 31.16], [3.17, 2.37, 29.75], [3.18, 5.14, 29.84], [1.16, 1.0, 28.44], [3.1, 3.77, 28.41], [1.21, 3.8, 28.42], [3.19, 5.31, 27.16], [3.19, 2.57, 26.94], [1.12, 3.69, 25.67], [3.12, 0.92, 25.69], [1.22, 1.08, 25.69], [3.23, 5.17, 24.43]], "relaxed_positions_A": [[0.0, 2.3, 7.19], [1.98, 3.84, 7.59], [0.0, 1.14, 7.54], [0.0, 5.49, 7.93], [1.98, 3.76, 10.15], [0.0, 5.4, 10.59], [1.98, 2.62, 10.63], [1.98, 1.5, 11.11], [3.95, 5.19, 13.22], [1.98, 1.3, 13.73], [0.0, 4.07, 13.73], [0.0, 2.94, 14.24], [1.98, 1.07, 16.34], [0.0, 2.71, 16.85], [1.98, 5.48, 16.85], [1.98, 4.35, 17.36], [3.95, 2.48, 19.44], [1.99, 4.15, 19.97], [3.96, 1.41, 20.04], [3.96, 0.33, 20.65], [1.85, 3.54, 22.4], [1.14, 0.55, 23.06], [2.58, 2.96, 23.18], [3.23, 2.3, 24.0], [3.16, 4.87, 43.22], [1.18, 3.7, 42.16], [3.16, 0.74, 42.18], [1.18, 1.15, 42.28], [3.16, 2.59, 40.94], [3.16, 5.34, 40.64], [1.18, 0.97, 39.39], [3.16, 3.7, 39.44], [1.18, 3.77, 39.43], [3.16, 5.14, 38.05], [3.16, 2.38, 38.05], [1.18, 3.76, 36.68], [3.16, 1.0, 36.68], [1.18, 1.0, 36.68], [3.16, 2.38, 35.3], [3.16, 5.14, 35.3], [1.18, 1.0, 33.93], [3.16, 3.76, 33.93], [1.18, 3.76, 33.93], [3.16, 5.14, 32.55], [3.16, 2.38, 32.55], [1.18, 3.76, 31.18], [3.16, 1.0, 31.18], [1.18, 1.0, 31.18], [3.16, 2.36, 29.76], [3.17, 5.13, 29.85], [1.16, 0.98, 28.46], [3.1, 3.75, 28.43], [1.2, 3.79, 28.43], [3.17, 5.3, 27.18], [3.18, 2.56, 26.95], [1.12, 3.69, 25.68], [3.12, 0.91, 25.71], [1.21, 1.06, 25.7], [3.22, 5.15, 24.45]], "largest_force_eV_per_A": 0.041}, "notes_on_the_results": {"warnings": ["SrTiO₃'s bare levels, and so the dipole, are those of its partly filled plane, and may be far from a real surface's. So may the line-up, where the crystals hardly bond.", "The joined cell has rearranged, moving an atom of N in SrCN₂ by 1.5 Å, and another search could end elsewhere."]}, "run_times": ["structure search with the learned potential PET-MAD and D3 (59 atoms): 173 s on 16 vCPUs (AMD EPYC).", "r²SCAN+rVV10 potentials and edges of a bulk crystal in our DFT code, 2 runs (4 to 5 atoms): 4 to 8 s each on 16 vCPUs (AMD EPYC).", "HSE06 band edges of a bulk crystal in our DFT code, 2 runs (4 to 5 atoms): 5 to 6 s each on 16 vCPUs (AMD EPYC, Intel Xeon).", "r²SCAN+rVV10 relaxation of a slab in our DFT code, 3 runs (24 to 59 atoms): 25 to 151 s each on 16 vCPUs (AMD EPYC).", "r²SCAN+rVV10 single point of a slab in our DFT code, 3 runs (24 to 59 atoms): 9 to 36 s each on 16 vCPUs (AMD EPYC)."]}